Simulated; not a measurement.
{"reaction": "Rh(CH2CHCHCH2)Cp + CH3C(O)OH → Rh(CH2CHCHCH2)(CH3C(O)O) + CpH", "what": "Protolysis in the gas: the CH3C(O)O of CH3C(O)OH takes the place of Cp on Rh, and that leaves with its H.", "abbreviations": {"CpH": "cyclopentadiene, C5H6", "Cp": "cyclopentadienyl, C5H5", "CH2CHCHCH2": "butadiene", "CH3C(O)O": "acetate"}, "about": "One reaction of two uncharged molecules in the gas. The first is a precursor for atomic layer or chemical vapour deposition, a fragment of one or the product of its earlier exchanges, and the other a co-reactant, etchant, by-product or radical that it may meet. Such reactions run where doses overlap, and are only analogues of those on a surface. The reaction was listed by rule, so the same pair may react faster in another way, and its molecules may never have been made. Each is taken as a monomer, though some, such as BH3 and many of Al's, dimerise. Formulas show which atoms are joined, and no multiple bonds.", "method": {"program": "PySCF 2.15.1, in Gaussian basis sets with density fitting. Elements beyond Kr have scalar-relativistic core potentials, and lighter ones no relativity.", "search": "The learned potential OrbMol-v2 searched each molecule's shapes, conformers and spins. It sought the path from random guesses with the bonds half made, and by drawing the free molecules together, and followed each saddle down on both sides. Isomers of one complex are taken to interconvert freely.", "structures": "The lowest few forms of each molecule and the lowest path's saddles were relaxed in ωB97X-D3(BJ), in def2-TZVP with def2-SVP on C and H. So were that path's intermediates, and the reactants' complex and the deepest one where the potential binds them by over 34 kJ/mol, in one whole spin. That functional also gave the harmonic vibrations (by finite differences), the dipoles, the Mayer bond orders and the Hirshfeld charges, whose free atoms are spherical, spin-restricted Hartree–Fock ones.", "energies": "Single points on those structures in def2-TZVPD, with no counterpoise correction. ωB97M-V is the main method, and each molecule has the spin that is lowest in it. Open shells are unrestricted, and so is a singlet saddle, pair's complex or molecule with a partly filled d shell, where ωB97X-D3(BJ) finds that lower. Those states were tested for stability only in that functional, from which the others start. The d⁰ molecules of Cr, Ru and Os were tested too, unless a doubt says otherwise, but are taken as open shells only where all four functionals prefer that by 8 kJ/mol or more, since exact exchange favours it. Other singlet molecules are restricted and untested. r²SCAN has no exact exchange, and usually puts barriers too low. Spin–orbit coupling is left out, but for the levels of free O, OH and halogen atoms, which are from separate first-order PBE0 runs in our DFT code.", "CCSD(T)": "On restricted Hartree–Fock orbitals with a frozen core, in def2-TZVPP, plus MP2's change on going to def2-QZVPP. It isn't extrapolated to a complete basis. Transition metals' outer s and p shells, and the d shells of Ga to Br and In to I, are correlated in these valence bases with no counterpoise correction, which overbinds their saddles and complexes (by up to 26 kJ/mol, or 39%, in a few tests in MP2).", "thermal_terms": "Ideal gases at 1 bar, of rigid rotors with unscaled harmonic vibrations, each in one conformer. The entropy of modes under about 100 cm⁻¹ is damped by Grimme's formula. All the methods share these terms.", "rates": "Transition-state theory from the free reactants over each saddle, with Eckart's tunnelling. That is in series with their meeting, as hard spheres 5 Å across, and with the products' parting, by detailed balance with such a meeting (or for a single product, with its falling apart at kT/h). They're forward rates, in the limit of high pressure, with any complex in a steady state. An error of 10 kJ/mol changes one eightfold at 300 °C. The shared entropies' error can be tenfold too, and isn't in the spread."}, "known_errors": ["Against measurements on small molecules, ωB97M-V missed three of our five marks. Its reaction enthalpies are off by 7 kJ/mol on average (8%) in 27 cases with no transition metal, which passed, and by 20 (24%) in 14 with one, which missed. Its 16 rates of abstraction are off threefold on average, which passed. Its 12 other rates are off twentyfold, and their changes between like cases by 106%, which missed. The worst are its only two of transition metals: Ti(NMe2)4 with NH3 is ten million times too slow, for no known reason, and Fe(CO)4 with H2, which changes spin, 20,000 times too fast. Its 20 activation energies are off by 7 kJ/mol (42%), which missed. In that order CCSD(T), which lacks that Ti case, is off by 6%, 16%, elevenfold, eightfold and 21%. Four more cases have no calculated rate. Nearly all the rates are of silanes and germanes, and none is of Mo, W, Ru, Rh or Ir, nor of an exchange between centres, a silylation, an addition to an oxo or a transfer of O.", "In 47 random cases with a rate, most of them small, a separate search from other random starts gave one over ten times higher in 1 (2%), by 300,000 times, and over ten times lower in 2.", "DFT refines only the potential's lowest saddle for a stage, unless that fails. "], "molecules": {"Rh(CH2CHCHCH2)Cp": {"spin": "singlet", "reacting_bonds": ["Rh–C 2.20 Å, order 0.41; summed over that group's 5 donor atoms, 1.89"], "charges_e": ["Rh +0.34"], "dipole_D": 0.78, "symmetry_number": 1}, "CH3C(O)OH": {"spin": "singlet", "reacting_bonds": ["H–O 0.97 Å, order 0.95"], "dipole_D": 1.77, "symmetry_number": 1}, "Rh(CH2CHCHCH2)(CH3C(O)O)": {"spin": "singlet", "reacting_bonds": ["Rh–O 2.13 Å, order 0.40; summed over that group's 2 donor atoms, 0.80"], "charges_e": ["Rh +0.35"], "dipole_D": 1.46, "symmetry_number": 1}, "CpH": {"spin": "singlet", "reacting_bonds": ["H–C 1.11 Å, order 0.92"], "dipole_D": 0.49, "symmetry_number": 2}}, "reaction_enthalpy_at_298_K_kJ_mol": {"ωB97M-V": 93.7, "PW6B95-D3(BJ)": 99.0, "PBE0-D3(BJ)": 101.9, "r²SCAN-D4": 89.3, "CCSD(T)": 101.6, "range": "12.6 kJ/mol, 13% of their mean size", "signs": "agree"}, "of_which_zero_point_kJ_mol": -4.8, "reaction_entropy_at_298_K_J_mol_K": 7.5, "ωB97M-V_reaction_free_energy_at_1_bar_kJ_mol": {"100 °C": 91.2, "200 °C": 91.0, "300 °C": 90.8, "400 °C": 90.8}, "paths": [{"whole_spin": "singlet", "tries": 160, "path": "The lowest found. A lower one may exist.", "stages": [{"saddle_between": "the reactants' complex and the products' complex, by descents on the potential, whose saddle is like this one", "imaginary_mode_cm-1": "1474i", "enthalpy_over_the_free_reactants_at_298_K_kJ_mol": {"ωB97M-V": 117.6, "PW6B95-D3(BJ)": 121.4, "PBE0-D3(BJ)": 106.7, "r²SCAN-D4": 86.2, "range": "35.2 kJ/mol, 33% of their mean size", "signs": "agree"}, "of_which_zero_point_kJ_mol": -13.3, "entropy_at_298_K_J_mol_K": -175.1, "parting": ["Rh–C 2.31 Å, order 0.37; summed over that group's 5 donor atoms, 0.82", "H–O 1.26 Å, order 0.42"], "forming": ["Rh–O 2.11 Å, order 0.31; summed over that group's 2 donor atoms, 0.34", "H–C 1.39 Å, order 0.47"], "charge_on_the_first_reactants_atoms_e": 0.13, "structure_Å": "Rh 0.00 0.00 0.00; C -1.63 1.36 0.19; H -1.47 2.12 -0.58; H -2.64 0.94 0.21; C -0.87 1.32 1.37; H -1.27 0.91 2.31; C 0.55 1.54 1.26; H 1.19 1.31 2.12; C 1.09 1.80 -0.03; H 0.60 2.47 -0.73; H 2.18 1.75 -0.13; C 1.69 -1.07 -1.17; H 1.98 -0.20 -1.76; C 1.98 -1.27 0.19; H 2.57 -0.61 0.83; C 1.62 -2.63 0.53; H 2.11 -3.18 1.35; C 1.21 -3.26 -0.71; H 0.86 -4.29 -0.80; C 1.20 -2.31 -1.71; H 0.85 -2.45 -2.74; C -2.97 -3.12 0.70; H -2.83 -4.10 0.22; H -3.72 -2.55 0.13; H -3.31 -3.29 1.73; C -1.64 -2.41 0.69; O -1.43 -1.54 -0.19; O -0.79 -2.76 1.58; H 0.37 -2.57 1.12"}], "lowest_complexes_found": [{"what": "the reactants' complex", "enthalpy_over_the_free_reactants_at_298_K_kJ_mol": {"ωB97M-V": -33.6, "PW6B95-D3(BJ)": -31.6, "PBE0-D3(BJ)": -33.3, "r²SCAN-D4": -34.7, "range": "3.1 kJ/mol, 9% of their mean size", "signs": "agree"}, "entropy_at_298_K_J_mol_K": -160.5, "parting": ["Rh–C 2.20 Å, order 0.41; summed over that group's 5 donor atoms, 1.98", "H–O 0.99 Å, order 0.90"], "forming": ["Rh–O 3.45 Å, order 0.00", "H–C 2.65 Å, order 0.03"], "charge_on_the_first_reactants_atoms_e": 0.05}]}], "rates": {"°C": [100, 200, 300, 400], "log10_rate_constant_cm3_per_molecule_and_s": {"ωB97M-V": [-31.5, -28.1, -25.9, -24.3], "PW6B95-D3(BJ)": [-32.1, -28.6, -26.2, -24.6], "PBE0-D3(BJ)": [-30.3, -27.1, -25.0, -23.5], "r²SCAN-D4": [-27.7, -25.0, -23.3, -22.0], "range": [4.4, 3.6, 2.9, 2.6]}, "ωB97M-V_log10_chance_per_collision": [-22.0, -18.7, -16.5, -14.9], "ωB97M-V_limited_at_300_°C_by": "a saddle", "ωB97M-V_tunnelling_factor_at_the_highest_saddle": [3.9, 2.3, 1.8, 1.5]}, "run_times": ["search over shapes, conformers and spins, with the learned potential OrbMol-v2, 4 runs (8 to 21 atoms): 20 to 123 s each on 4 vCPUs (AMD EPYC).", "ωB97X-D3(BJ) relaxations and vibrations, and single points in four functionals, in PySCF, 2 runs (18 to 21 atoms): 1,239 to 1,569 s each on 8 vCPUs (AMD EPYC).", "ωB97X-D3(BJ) relaxations and vibrations, and single points in four functionals, in PySCF, 2 runs (8 to 11 atoms): 142 to 154 s each on 4 vCPUs (AMD EPYC).", "search for a reaction's path, with the learned potential OrbMol-v2, 2 runs (29 atoms): 965 to 1,099 s each on 16 vCPUs (Intel Xeon).", "ωB97X-D3(BJ) saddle search and vibrations, and single points in four functionals, in PySCF (29 atoms): 2,971 s on 16 vCPUs (AMD EPYC).", "ωB97X-D3(BJ) relaxation of a complex, its vibrations, and single points in four functionals, in PySCF (29 atoms): 5,636 s on 16 vCPUs (AMD EPYC).", "CCSD(T) in a triple-zeta basis, and MP2 in that and a quadruple-zeta one, in PySCF, 2 runs (18 to 21 atoms): 5,595 to 12,589 s each on 32 vCPUs (AMD EPYC).", "CCSD(T) in a triple-zeta basis, and MP2 in that and a quadruple-zeta one, in PySCF, 2 runs (8 to 11 atoms): 94 to 295 s each on 8 vCPUs (AMD EPYC)."]}